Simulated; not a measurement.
{"material": "I4/mcm TlInSe₂(100) on P-3m1 Mg₃Sb₂(10-11)", "family": "junctions of semiconductors and insulators", "design": {"substrate": "Mg3Sb2", "film": "TlInSe2", "fit": 1}, "method": "One abrupt interface between two stoichiometric slabs in vacuum, at 0 K, with the film strained to the substrate. Indices are on the axes of each space group's standard setting. Each crystal was relaxed beforehand in r²SCAN+rVV10 in VASP. The learned potential PET-MAD ranked its faces and endings, and with D3 chose the arrangement, and but for magnetic metals and some other magnets set the film's thinning and inner displacements and each slab's far face, which DFT holds as they are. r²SCAN+rVV10 in our DFT code (PAW, 480 eV, dipole correction) relaxed up to 6 Å on each side of the interface, and the same atoms of each slab alone, for up to three pairs of endings. The values are those of the pair with the highest work of separation less the cost of its two cuts, which is the potential's less what the bare slabs gain in DFT. Band edges are those of the unstrained bulk crystals in HSE06, plus any spin–orbit shift, lined up by the atoms' potentials in each slab's middle, and followed to the interface along any field there. The spin–orbit shifts of Mg₃Sb₂ and TlInSe₂ are HSE06's own, on that build. They're how far the whole zone's edges move, against the mean potential, when the coupling is turned on.", "check_against_measurements": {"summary": "The valence offsets were compared with published measurements on 103 pairs, whatever face was measured, and the conduction offsets on 40, many of them derived from measured gaps. They were 0.91 and 0.93 eV off (root mean square). Half of the valence offsets were within 0.38 eV, but 19 missed by over 1 eV, and the worst by 3.9 eV. Sorted afterwards, those with a face that is said to be made neutral by a partly filled plane, or with a warning of a field, did no better than predicting no change, and those with a gap of over 6 eV were about 1.2 eV off. The work and the dipole are unchecked. About a fifth of the library was added after this comparison: most of its magnets, ordered alloys and semimetals, every crystal of over 24 atoms, and those with Pr, Nd or a noble gas.", "properties": {"valence offset": {"bar": "missed, with a mean error in a change of 0.92 eV, against a bar of 0.35 and 1.76 for predicting no change", "least_change_taken_as_resolved": "0.95 eV"}, "conduction offset": {"bar": "missed, with a mean error in a change of 0.70 eV, against a bar of 0.35 and 1.42 for predicting no change", "least_change_taken_as_resolved": "0.95 eV"}}}, "warnings": ["Nothing tests how far the two crystals would react in time, or whether this interface could be grown. Other faces, endings or oxygen contents can give very different values."], "caution": "Some of these results are doubtful; see the notes after them.", "substrate": {"formula": "Mg3Sb2", "space_group": "P-3m1", "lattice_lengths_A": [4.559, 4.559, 7.203], "face": "(10-11)", "cells_in_the_ending": 1, "outer_planes_before_relaxing": "Mg, Sb at 0.7 Å, Mg at 1.0 Å, Sb at 1.4 Å", "on_the_relaxed_bare_face": "each element's outermost atom lies at a depth of 0.0 Å for Mg and 0.4 Å for Sb", "hse06_gap_eV": 0.47, "r2scan_rvv10_gap_without_spin_orbit_coupling_eV": 0.54, "spin_orbit_coupling_included": true, "bare_ionisation_energy_eV": 3.71, "bare_electron_affinity_eV": 3.24}, "film": {"formula": "TlInSe2", "space_group": "I4/mcm", "lattice_lengths_A": [8.07, 8.07, 6.866], "face": "(100)", "cells_in_the_ending": 1, "outer_planes_before_relaxing": "Se₂, Tl₂In₂ at 1.4 Å, Se₂ at 2.8 Å", "on_the_relaxed_bare_face": "each element's outermost atom lies at a depth of 0.0 Å for Se, 1.4 Å for In and 1.5 Å for Tl", "note": "The lattice lengths are the unstrained crystal's, and the bare levels the strained film's.", "hse06_gap_eV": 0.9, "r2scan_rvv10_gap_without_spin_orbit_coupling_eV": 0.93, "spin_orbit_coupling_included": true, "bare_ionisation_energy_eV": 5.69, "bare_electron_affinity_eV": 4.79}, "fit": "2 cells of TlInSe₂(100) on 3 of Mg₃Sb₂(10-11), with [011] along [1-10-1], in 112.3 Å² and 201 atoms; the film is strained by +1.8% and −0.4% in the plane and −0.1% along its normal", "values": {"valence_offset_eV": null, "conduction_offset_eV": null, "work_of_separation_J_per_m2": 0.4, "shortest_distance_across_A": 2.64, "interface_dipole_eV": null, "alignment": null}, "standard_errors": {"valence_offset_eV": null, "conduction_offset_eV": null, "interface_dipole_eV": null}, "definitions": {"valence_offset_eV": "The film's valence edge less the substrate's.", "conduction_offset_eV": "The film's conduction edge less the substrate's.", "work_of_separation_J_per_m2": "The energy to part the interface into two relaxed slabs, with the film still strained.", "shortest_distance_across_A": "The shortest distance between an atom of the substrate and one of the film.", "interface_dipole_eV": "How far joining raises the film's levels against the substrate's, from where a common vacuum level puts them.", "standard_errors": "Rough allowances for tied endings, a field in a slab, charge in r²SCAN's bands or a semimetal's gap on the k-mesh. They aren't statistical, and leave out the method's own error."}, "search": ["the learned potential PET-MAD, with D3's dispersion, relaxed 32 placings, and has a work of separation of 0.48 J/m² for this one", "Mg₃Sb₂ ends, before relaxing and in one cell of its face, in Mg, Sb at 0.7 Å, Mg at 1.0 Å, Sb at 1.4 Å", "TlInSe₂ ends, before relaxing and in one cell of its face, in Se₂, Tl₂In₂ at 1.4 Å, Se₂ at 2.8 Å"], "other_endings": [], "bonding": "shortest distance across 2.64 Å (Se–Mg, the film's atom first); contacts within 1.17 times their covalent radii and 0.7 Å of both atoms' shortest: Se–Mg 2.7 per nm² at 2.64–2.76 Å", "structure": {"cell_A": [[-6.839, -8.214, 0.0], [6.839, -8.214, 0.0], [0.0, 0.0, 61.44]], "symbols": "Mg Sb Mg Sb Mg Mg Sb Mg Sb Mg Mg Sb Mg Sb Mg Mg Sb Mg Sb Mg Mg Sb Mg Sb Mg Mg Sb Mg Sb Mg Mg Sb Mg Sb Mg Mg Sb Mg Sb Mg Mg Sb Mg Sb Mg Mg Sb Mg Sb Mg Mg Sb Mg Sb Mg Mg Sb Mg Sb Mg Mg Sb Mg Sb Mg Mg Sb Mg Sb Mg Mg Sb Mg Sb Mg Mg Sb Mg Sb Mg Mg Sb Mg Sb Mg Mg Sb Mg Sb Mg Mg Sb Mg Sb Mg Mg Sb Mg Sb Mg Mg Sb Mg Sb Mg Se Se Tl Tl In In Se Se Se Se Tl Tl In In Se Se Se Se Tl Tl In In Se Se Se Se Tl Tl In In Se Se Se Se Tl Tl In In Se Se Se Se Tl Tl In In Se Se Se Se Tl Tl In In Se Se Se Se Tl Tl In In Se Se Se Se Tl Tl In In Se Se Se Se Tl Tl In In Se Se Se Se Tl Tl In In Se Se Se Se Tl Tl In In Se Se", "substrate_atoms": 105, "positions_from_the_learned_potential_A": [[-2.28, -6.68, 6.81], [-0.0, -5.14, 7.17], [-2.28, -3.09, 7.86], [-0.0, -1.1, 7.82], [-0.0, -7.84, 8.65], [0.0, -4.88, 10.01], [-2.28, -3.33, 10.73], [0.0, -1.22, 10.94], [0.0, -7.42, 11.44], [-2.28, -5.91, 12.11], [-2.28, -2.96, 13.5], [0.0, -1.45, 14.17], [0.0, -7.59, 14.53], [-2.28, -5.52, 14.9], [0.0, -4.01, 15.57], [-0.0, -1.06, 16.96], [0.0, -7.76, 17.63], [-2.28, -5.69, 18.0], [-0.0, -3.62, 18.36], [4.56, -10.32, 19.03], [-0.0, -7.38, 20.42], [-2.28, -5.86, 21.09], [0.0, -3.8, 21.46], [4.56, -9.94, 21.82], [0.0, -0.21, 22.5], [-2.28, -5.48, 23.88], [-0.01, -3.95, 24.49], [4.55, -10.19, 25.19], [-2.27, -8.01, 25.24], [0.03, -6.51, 25.93], [0.01, -3.61, 27.32], [4.6, -10.29, 28.19], [-2.26, -8.22, 28.12], [0.12, -6.22, 28.72], [-2.18, -4.67, 29.46], [2.28, -6.68, 6.81], [-2.28, -13.35, 7.17], [2.28, -3.09, 7.86], [-2.28, -9.32, 7.82], [4.56, -7.84, 8.65], [-2.28, -13.09, 10.01], [2.28, -3.33, 10.73], [-2.28, -9.43, 10.94], [4.56, -7.42, 11.44], [2.28, -5.91, 12.11], [2.28, -2.96, 13.5], [-2.28, -9.66, 14.17], [4.56, -7.59, 14.53], [2.28, -5.52, 14.9], [-2.28, -12.22, 15.57], [-2.28, -9.28, 16.96], [4.56, -7.76, 17.63], [2.28, -5.69, 18.0], [-2.28, -11.84, 18.36], [-4.56, -10.32, 19.03], [4.56, -7.38, 20.42], [2.28, -5.86, 21.09], [-2.28, -12.01, 21.46], [-4.56, -9.94, 21.82], [-2.28, -8.43, 22.5], [2.28, -5.48, 23.88], [-2.27, -12.17, 24.49], [-4.56, -10.18, 24.96], [2.28, -8.08, 25.22], [4.53, -6.51, 25.93], [-2.3, -11.82, 27.32], [-4.56, -10.2, 27.85], [2.28, -8.23, 28.11], [4.42, -6.22, 28.72], [2.27, -4.42, 29.44], [-0.0, -14.89, 6.81], [2.28, -13.35, 7.17], [-0.0, -11.31, 7.86], [2.28, -9.32, 7.82], [-4.56, -7.84, 8.65], [2.28, -13.09, 10.01], [-0.0, -11.55, 10.73], [2.28, -9.43, 10.94], [-4.56, -7.42, 11.44], [0.0, -14.12, 12.11], [0.0, -11.17, 13.5], [2.28, -9.66, 14.17], [-4.56, -7.59, 14.53], [0.0, -13.74, 14.9], [2.28, -12.22, 15.57], [2.28, -9.28, 16.96], [-4.56, -7.76, 17.63], [0.0, -13.91, 18.0], [2.28, -11.84, 18.36], [0.0, -10.32, 19.03], [-4.56, -7.38, 20.42], [0.0, -14.08, 21.09], [2.28, -12.01, 21.46], [-0.0, -9.94, 21.82], [2.28, -8.43, 22.5], [-0.0, -13.69, 23.88], [2.28, -12.17, 24.61], [0.0, -10.2, 25.19], [-0.01, -16.22, 25.24], [-4.56, -6.5, 26.06], [2.28, -11.8, 27.49], [-0.05, -10.29, 28.19], [-0.01, -0.02, 28.12], [-4.57, -6.2, 28.92], [-0.12, -12.89, 29.46], [2.25, -6.23, 54.63], [5.66, -9.16, 54.63], [0.51, -3.57, 53.16], [-2.9, -11.83, 53.17], [-6.3, -7.7, 53.36], [-2.88, -7.7, 53.35], [-4.6, -9.13, 51.93], [-1.18, -14.48, 51.92], [-1.17, -10.4, 50.67], [2.25, -5.01, 50.67], [-2.88, -7.7, 49.28], [-6.3, -7.7, 49.28], [-2.88, -11.81, 49.28], [0.54, -3.59, 49.27], [-1.17, -4.99, 47.87], [-4.59, -10.41, 47.87], [2.25, -6.31, 46.66], [5.66, -9.1, 46.66], [0.54, -3.59, 45.25], [-2.88, -11.81, 45.25], [-6.3, -7.7, 45.25], [-2.88, -7.7, 45.24], [-4.59, -9.09, 43.84], [-1.17, -6.31, 43.84], [-1.17, -10.42, 42.63], [2.24, -4.99, 42.63], [-2.88, -7.7, 41.22], [-6.3, -7.7, 41.22], [-2.88, -11.81, 41.22], [0.54, -3.59, 41.21], [-1.17, -4.99, 39.81], [-4.59, -10.41, 39.81], [2.25, -6.31, 38.6], [5.66, -9.1, 38.6], [0.54, -3.59, 37.19], [-2.88, -11.81, 37.19], [-6.3, -7.7, 37.19], [-2.88, -7.7, 37.18], [-4.59, -9.1, 35.75], [-1.18, -6.33, 35.71], [-1.28, -10.31, 34.5], [2.25, -5.13, 34.5], [-2.93, -7.61, 33.28], [-6.27, -7.61, 33.29], [-2.86, -11.9, 33.14], [0.53, -3.68, 33.13], [-1.4, -5.06, 31.95], [-4.58, -10.83, 31.5], [-4.59, -6.23, 54.63], [-1.17, -9.16, 54.63], [0.51, -11.79, 53.16], [-2.9, -3.61, 53.17], [0.53, -7.7, 53.36], [3.95, -7.7, 53.35], [2.24, -9.13, 51.93], [-1.18, -6.27, 51.92], [-1.17, -2.19, 50.67], [2.25, -13.22, 50.67], [3.96, -7.7, 49.28], [0.54, -7.7, 49.28], [-2.88, -3.6, 49.28], [0.54, -11.81, 49.27], [-1.17, -13.2, 47.87], [2.25, -10.41, 47.87], [-4.59, -6.31, 46.66], [-1.17, -9.1, 46.66], [0.54, -11.81, 45.25], [-2.88, -3.59, 45.25], [0.54, -7.7, 45.25], [3.96, -7.7, 45.24], [2.25, -9.09, 43.84], [-1.17, -14.52, 43.84], [-1.17, -2.2, 42.63], [2.24, -13.2, 42.63], [3.96, -7.7, 41.22], [0.54, -7.7, 41.22], [-2.88, -3.6, 41.22], [0.54, -11.81, 41.21], [-1.17, -13.2, 39.81], [2.25, -10.41, 39.81], [-4.59, -6.31, 38.6], [-1.17, -9.1, 38.6], [0.54, -11.81, 37.19], [-2.88, -3.59, 37.19], [0.54, -7.7, 37.19], [3.96, -7.7, 37.18], [2.25, -9.08, 35.71], [-1.16, -14.54, 35.71], [-1.05, -2.1, 34.5], [2.25, -13.18, 34.65], [3.96, -7.76, 33.18], [0.53, -7.75, 33.18], [3.9, -11.66, 33.28], [0.6, -11.65, 33.28], [-0.93, -13.26, 31.95], [2.26, -10.33, 31.78]], "relaxed_positions_A": [[-2.28, -6.68, 6.81], [-0.0, -5.14, 7.17], [-2.28, -3.09, 7.86], [-0.0, -1.1, 7.82], [-0.0, -7.84, 8.65], [0.0, -4.88, 10.01], [-2.28, -3.33, 10.73], [0.0, -1.22, 10.94], [0.0, -7.42, 11.44], [-2.28, -5.91, 12.11], [-2.28, -2.96, 13.5], [0.0, -1.45, 14.17], [0.0, -7.59, 14.53], [-2.28, -5.52, 14.9], [0.0, -4.01, 15.57], [0.0, -1.06, 16.96], [0.0, -7.76, 17.63], [-2.28, -5.69, 18.0], [0.0, -3.62, 18.36], [4.56, -10.32, 19.03], [0.0, -7.38, 20.42], [-2.28, -5.86, 21.09], [0.0, -3.8, 21.46], [4.56, -9.94, 21.82], [0.0, -0.21, 22.5], [-2.28, -5.48, 23.88], [-0.01, -3.97, 24.53], [4.56, -10.19, 25.23], [-2.28, -8.01, 25.26], [0.03, -6.53, 25.97], [0.01, -3.59, 27.34], [4.61, -10.3, 28.28], [-2.26, -8.25, 28.15], [0.13, -6.23, 28.77], [-2.17, -4.71, 29.48], [2.28, -6.68, 6.81], [-2.28, -13.35, 7.17], [2.28, -3.09, 7.86], [-2.28, -9.32, 7.82], [4.56, -7.84, 8.65], [-2.28, -13.09, 10.01], [2.28, -3.33, 10.73], [-2.28, -9.43, 10.94], [4.56, -7.42, 11.44], [2.28, -5.91, 12.11], [2.28, -2.96, 13.5], [-2.28, -9.66, 14.17], [4.56, -7.59, 14.53], [2.28, -5.52, 14.9], [-2.28, -12.22, 15.57], [-2.28, -9.28, 16.96], [4.56, -7.76, 17.63], [2.28, -5.69, 18.0], [-2.28, -11.84, 18.36], [-4.56, -10.32, 19.03], [4.56, -7.38, 20.42], [2.28, -5.86, 21.09], [-2.28, -12.01, 21.46], [-4.56, -9.94, 21.82], [-2.28, -8.43, 22.5], [2.28, -5.48, 23.88], [-2.27, -12.19, 24.53], [-4.56, -10.17, 24.97], [2.28, -8.09, 25.22], [4.52, -6.53, 25.97], [-2.3, -11.8, 27.34], [-4.56, -10.21, 27.9], [2.27, -8.26, 28.12], [4.42, -6.23, 28.76], [2.27, -4.43, 29.45], [-0.0, -14.89, 6.81], [2.28, -13.35, 7.17], [-0.0, -11.31, 7.86], [2.28, -9.32, 7.82], [-4.56, -7.84, 8.65], [2.28, -13.09, 10.01], [-0.0, -11.55, 10.73], [2.28, -9.43, 10.94], [-4.56, -7.42, 11.44], [0.0, -14.12, 12.11], [0.0, -11.17, 13.5], [2.28, -9.66, 14.17], [-4.56, -7.59, 14.53], [0.0, -13.74, 14.9], [2.28, -12.22, 15.57], [2.28, -9.28, 16.96], [-4.56, -7.76, 17.63], [0.0, -13.91, 18.0], [2.28, -11.84, 18.36], [0.0, -10.32, 19.03], [-4.56, -7.38, 20.42], [0.0, -14.08, 21.09], [2.28, -12.01, 21.46], [0.0, -9.94, 21.82], [2.28, -8.43, 22.5], [0.0, -13.69, 23.88], [2.28, -12.2, 24.69], [-0.01, -10.19, 25.22], [-0.01, -16.22, 25.26], [-4.56, -6.52, 26.13], [2.27, -11.78, 27.55], [-0.06, -10.3, 28.28], [-0.02, -0.03, 28.15], [-4.57, -6.22, 29.0], [-0.12, -12.92, 29.48], [2.26, -6.25, 54.57], [5.67, -9.18, 54.57], [0.52, -3.59, 53.1], [-2.9, -11.84, 53.1], [-6.3, -7.71, 53.29], [-2.88, -7.71, 53.29], [-4.59, -9.15, 51.86], [-1.17, -14.5, 51.86], [-1.16, -10.42, 50.6], [2.25, -5.02, 50.6], [-2.87, -7.72, 49.21], [-6.29, -7.72, 49.21], [-2.88, -11.83, 49.22], [0.55, -3.61, 49.21], [-1.17, -5.0, 47.8], [-4.58, -10.43, 47.81], [2.26, -6.32, 46.59], [5.67, -9.11, 46.59], [0.55, -3.61, 45.18], [-2.87, -11.82, 45.18], [-6.29, -7.72, 45.19], [-2.87, -7.72, 45.18], [-4.59, -9.11, 43.77], [-1.16, -6.32, 43.78], [-1.16, -10.43, 42.56], [2.25, -5.01, 42.56], [-2.87, -7.72, 41.15], [-6.29, -7.72, 41.15], [-2.88, -11.83, 41.16], [0.55, -3.61, 41.15], [-1.17, -5.0, 39.74], [-4.58, -10.43, 39.75], [2.26, -6.32, 38.53], [5.67, -9.11, 38.53], [0.55, -3.61, 37.12], [-2.87, -11.82, 37.12], [-6.29, -7.72, 37.13], [-2.87, -7.72, 37.12], [-4.59, -9.11, 35.7], [-1.16, -6.34, 35.68], [-1.27, -10.31, 34.51], [2.26, -5.14, 34.49], [-2.92, -7.65, 33.14], [-6.26, -7.65, 33.15], [-2.86, -11.88, 33.14], [0.54, -3.67, 33.14], [-1.37, -5.06, 31.97], [-4.58, -10.81, 31.5], [-4.58, -6.25, 54.57], [-1.17, -9.18, 54.57], [0.52, -11.8, 53.1], [-2.9, -3.63, 53.1], [0.54, -7.71, 53.29], [3.96, -7.71, 53.29], [2.25, -9.15, 51.86], [-1.17, -6.28, 51.86], [-1.16, -2.2, 50.6], [2.25, -13.24, 50.6], [3.97, -7.72, 49.21], [0.54, -7.72, 49.21], [-2.88, -3.61, 49.22], [0.55, -11.82, 49.21], [-1.17, -13.22, 47.8], [2.26, -10.43, 47.81], [-4.58, -6.32, 46.59], [-1.17, -9.11, 46.59], [0.55, -11.82, 45.18], [-2.87, -3.61, 45.18], [0.54, -7.72, 45.19], [3.96, -7.72, 45.18], [2.25, -9.11, 43.77], [-1.16, -14.53, 43.78], [-1.16, -2.22, 42.56], [2.25, -13.22, 42.56], [3.97, -7.72, 41.15], [0.54, -7.72, 41.15], [-2.88, -3.61, 41.16], [0.55, -11.82, 41.15], [-1.17, -13.22, 39.74], [2.26, -10.43, 39.75], [-4.58, -6.32, 38.53], [-1.17, -9.11, 38.53], [0.55, -11.82, 37.12], [-2.87, -3.61, 37.12], [0.54, -7.72, 37.13], [3.96, -7.72, 37.12], [2.25, -9.09, 35.67], [-1.16, -14.55, 35.68], [-1.06, -2.1, 34.51], [2.25, -13.21, 34.63], [3.96, -7.78, 33.04], [0.54, -7.77, 33.05], [3.91, -11.68, 33.28], [0.6, -11.67, 33.28], [-0.96, -13.27, 31.96], [2.26, -10.37, 31.76]], "largest_force_eV_per_A": 0.023}, "notes_on_the_results": {"warnings": ["The comparison with measurements had no search of the whole zone, and took every spin–orbit shift from r²SCAN, so it doesn't test how the edges of Mg₃Sb₂ and TlInSe₂ are found here."], "why_null": "Values of valence_offset_eV, conduction_offset_eV, interface_dipole_eV and alignment that aren't known to be sound are left out."}, "run_times": ["structure search with the learned potential PET-MAD and D3 (201 atoms): 192 s on 16 vCPUs (Intel Xeon).", "r²SCAN+rVV10 potentials and edges of a bulk crystal in our DFT code, 2 runs (5 to 8 atoms): 6 to 9 s each on 16 vCPUs (AMD EPYC).", "HSE06 band edges of a bulk crystal in our DFT code, 2 runs (5 to 8 atoms): 8 to 34 s each on 16 vCPUs (AMD EPYC, Intel Xeon).", "r²SCAN+rVV10 relaxation of a slab in our DFT code, 3 runs (96 to 201 atoms): 65 to 766 s each on 16 vCPUs (AMD EPYC).", "r²SCAN+rVV10 single point of a slab in our DFT code, 3 runs (96 to 201 atoms): 74 to 454 s each on 16 vCPUs (AMD EPYC, Intel Xeon).", "HSE06 band edges of Mg₃Sb₂, at listed points and over the zone, in our DFT code (5 atoms): 10 s on 16 vCPUs (AMD EPYC).", "HSE06 band edges of Mg₃Sb₂ over the zone, without and with spin–orbit coupling, each started from r²SCAN, in our DFT code (5 atoms): 53 s on 16 vCPUs (Intel Xeon).", "HSE06 band edges of TlInSe₂, at listed points and over the zone, in our DFT code (8 atoms): 14 s on 16 vCPUs (AMD EPYC).", "HSE06 band edges of TlInSe₂ over the zone, without and with spin–orbit coupling, each started from r²SCAN, in our DFT code (8 atoms): 82 s on 16 vCPUs (Intel Xeon)."]}